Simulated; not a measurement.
{"formula": "Dy3O4Br", "space_group": "Cmcm", "property": "band gap", "method": {"name": "HSE06, without phonons or spin–orbit coupling", "program": "our DFT code", "known_error": "In our tests on crystals other than halides to which it gave 4 to 6 eV, HSE06 missed 14 measured band gaps by 0.4 eV on average, nearly always too narrow, and 28 edges of absorption by as much, either way."}, "notes": ["Real 4f levels can lie within the gap, and absorb light below it.", "The remaining notes are on the crystal's structure and ground state.", "Dy is calculated as trivalent, with its 4f electrons held in the core, so their moment and levels are left out. Its PAW file is pslibrary's, regenerated with an added f projector that was set by agreement with VASP."], "values": {"band_gap_eV": 5.67, "gap_type": "direct", "valence_top_at": "Γ", "conduction_bottom_at": "Γ", "least_direct_gap_eV": 5.67}, "structure": {"cell": {"a": 4.05, "b": 11.714, "c": 11.608}, "sites": [["Dy", "4c", 0, 0.3811, 0.25], ["Dy", "8f", 0, 0.3147, 0.6031], ["O", "4c", 0, 0.5659, 0.25], ["O", "4c", 0, 0.8075, 0.25], ["O", "8f", 0, 0.2699, 0.0899], ["Br", "4a", 0, 0, 0]], "relaxed_in": "r²SCAN", "starting_structure": "a guess, made by putting other elements into another crystal's structure, and relaxing or resizing it with learned potentials"}, "ground_state": {"method": "r²SCAN", "program": "our DFT code", "energy_above_hull_meV_per_atom": 0, "band_gap_eV": 4.86, "magnetic_order_without_4f_moments": "none"}, "run_times": {"this_property": ["Our DFT code, HSE06 single point with band energies (16 atoms, 24 k-points, bands at 5 k-points): 2.9 min on 16 vCPUs (Intel Xeon)."]}}